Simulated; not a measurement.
{"material": "Im-3m Ta(110) on F-43m BAs(110)", "family": "metals on semiconductors and insulators", "design": {"substrate": "BAs", "film": "Ta", "fit": 1}, "method": "One abrupt interface between two stoichiometric slabs in vacuum, at 0 K, with the film strained to the substrate. Indices are on the axes of each space group's standard setting. Each crystal was relaxed beforehand in r²SCAN+rVV10 in VASP. The learned potential PET-MAD ranked its faces and endings, and with D3 chose the arrangement, and but for magnetic metals and some other magnets set the film's thinning and inner displacements and each slab's far face, which DFT holds as they are. r²SCAN+rVV10 in our DFT code (PAW, 480 eV, dipole correction) relaxed up to 6 Å on each side of the interface, and the same atoms of each slab alone, for up to three pairs of endings. The values are those of the pair with the highest work of separation less the cost of its two cuts, which is the potential's less what the bare slabs gain in DFT. Band edges are those of the unstrained bulk crystals in HSE06, plus any spin–orbit shift from r²SCAN in VASP, lined up by the atoms' potentials in each slab's middle, and followed to the interface along any field there.", "check_against_measurements": {"summary": "The barriers were compared with published measurements on 249 pairs, whatever face was measured and with a pair's two barriers related by its measured gap, and were 0.45 eV off for electrons and 0.53 for holes (root mean square), with the largest misses on wide gaps. Their differences between two substrates under one metal beat predicting none, though for electrons only narrowly without the gaps of over 5 eV, but those between two metals on one substrate didn't: they were 0.44 eV off against 0.38, though 70% of those measured at 0.2 eV or more had the right sign. The works were compared with those of 62 pairs, mostly from liquid drops on ceramics or glass and then raised by 28% (the median by which the solid metals' calculated surface energies exceed their liquids' measured surface tensions), and were 0.76 J/m² too high on average, most of all on nitrides, SiC and diamond, and their differences were worse than predicting none (1.04 against 0.54 J/m²). The dipole is unchecked. Where two metals' barriers were calculated to differ by 0.65 eV or more, the measured difference was typically a third of that, so a ranking of metals is the calculation's, and may not hold in real contacts. The 25 electron barriers that were calculated at 0.6 eV or less, with 1.5 eV or more for holes, were 0.5 eV too low on average. About a fifth of the library was added after this comparison: most of its magnets, ordered alloys and semimetals, every crystal of over 24 atoms, and those with Pr, Nd or a noble gas. Eleven electron barriers with those metals, seven of them Cr's, were then 0.77 eV off, or 0.43 without Cr on BN, which was 2.2 eV too low. Three more were stopped unfinished.", "properties": {"electron barrier": {"bar": "missed, with an error in a change of substrate of 0.63 eV, against a bar of 0.40 and 1.31 for predicting no change", "least_change_taken_as_resolved": "0.65 eV"}, "hole barrier": {"bar": "missed, with an error in a change of substrate of 0.80 eV, against a bar of 0.40 and 1.71 for predicting no change", "least_change_taken_as_resolved": "0.8 eV"}}, "failed": {"a barrier's change between two metals on one substrate": "an error of 0.44 eV, against a bar of 0.40 and 0.38 for predicting no change", "work of separation": "an error in a change of 1.04 J/m², against a bar of 0.45 and 0.54 for predicting no change"}}, "known_limit": "Against measurements of liquid metals on crystals with a gap, this method's works of separation did worse than predicting no change. They are those of ideal, clean faces, and can be many times the measured ones, above all on diamond, SiC and nitrides. Our DFT code often warns that a k-mesh, which is shifted off Γ, lacks the crystal's symmetry. For 107 bulk crystals with that warning, the HSE06 gaps were within 0.1 eV of VASP's. Its effect on the slabs is untested.", "warnings": ["Nothing tests how far the two crystals would react in time, or whether this interface could be grown. Other faces, endings or oxygen contents can give very different values."], "substrate": {"formula": "BAs", "space_group": "F-43m", "lattice_lengths_A": [4.78, 4.78, 4.78], "face": "(110)", "cells_in_the_ending": 1, "outer_planes_before_relaxing": "BAs, BAs at 1.7 Å", "on_the_relaxed_bare_face": "each element's outermost atom lies at a depth of 0.0 Å for As and 0.5 Å for B", "hse06_gap_eV": 1.75, "r2scan_rvv10_gap_without_spin_orbit_coupling_eV": 1.34, "spin_orbit_coupling_included": true, "bare_ionisation_energy_eV": 5.45, "bare_electron_affinity_eV": 3.69}, "film": {"formula": "Ta", "space_group": "Im-3m", "lattice_lengths_A": [3.294, 3.294, 3.294], "face": "(110)", "cells_in_the_ending": 1, "outer_planes_before_relaxing": "Ta, Ta at 2.3 Å", "note": "The lattice lengths are the unstrained crystal's, and the bare levels the strained film's.", "bare_work_function_eV": 4.89}, "fit": "2 cells of Ta(110) on 1 of BAs(110), with [001] along [1-10], in 16.2 Å² and 38 atoms; the film is strained by +2.6% and +2.6% in the plane and −2.9% along its normal", "values": {"electron_barrier_eV": 0.98, "hole_barrier_eV": 0.78, "work_of_separation_J_per_m2": 4.09, "shortest_distance_across_A": 2.36, "interface_dipole_eV": 0.22}, "standard_errors": {}, "definitions": {"electron_barrier_eV": "The substrate's conduction edge less the Fermi level.", "hole_barrier_eV": "The Fermi level less the substrate's valence edge.", "work_of_separation_J_per_m2": "The energy to part the interface into two relaxed slabs, with the film still strained.", "shortest_distance_across_A": "The shortest distance between an atom of the substrate and one of the film.", "interface_dipole_eV": "How far joining raises the film's levels against the substrate's, from where a common vacuum level puts them."}, "search": ["the learned potential PET-MAD, with D3's dispersion, relaxed 32 placings, and has a work of separation of 4.30 J/m² for this one", "BAs ends, before relaxing and in one cell of its face, in BAs, BAs at 1.7 Å"], "other_endings": [], "bonding": "shortest distance across 2.36 Å (Ta–B, the film's atom first); contacts within 1.17 times their covalent radii and 0.7 Å of both atoms' shortest: Ta–B 18.6 per nm² at 2.36–2.63 Å, Ta–As 24.8 per nm² at 2.64–3.07 Å", "structure": {"cell_A": [[3.38, 0.0, 0.0], [0.0, 4.78, 0.0], [0.0, 0.0, 46.08]], "symbols": "B As B As B As B As B As B As B As B As B As B As B As B As B As B As Ta Ta Ta Ta Ta Ta Ta Ta Ta Ta", "substrate_atoms": 28, "positions_from_the_learned_potential_A": [[1.69, 2.12, 7.08], [3.38, 1.12, 6.55], [3.38, 4.78, 8.38], [1.69, 3.61, 8.39], [1.69, 2.38, 10.1], [0.0, 1.19, 10.08], [0.0, 0.0, 11.77], [1.69, 3.59, 11.77], [1.69, 2.39, 13.46], [0.0, 1.2, 13.46], [0.0, 0.0, 15.15], [1.69, 3.59, 15.15], [1.69, 2.39, 16.84], [0.0, 1.2, 16.84], [0.0, 4.78, 18.53], [1.69, 3.59, 18.53], [1.69, 2.39, 20.22], [0.0, 1.2, 20.22], [0.0, 0.0, 21.91], [1.69, 3.59, 21.91], [1.69, 2.39, 23.6], [0.0, 1.2, 23.6], [3.38, 4.77, 25.28], [1.69, 3.59, 25.27], [1.69, 2.37, 26.92], [0.0, 1.18, 26.98], [0.0, 0.14, 28.77], [1.69, 3.48, 28.67], [0.0, 3.55, 39.53], [1.69, 3.55, 37.4], [0.0, 3.55, 35.09], [1.69, 3.54, 32.87], [0.0, 3.52, 30.68], [1.69, 1.16, 39.53], [0.0, 1.16, 37.4], [1.69, 1.16, 35.09], [0.0, 1.14, 32.75], [1.69, 1.11, 30.43]], "relaxed_positions_A": [[1.69, 2.12, 7.08], [3.38, 1.12, 6.55], [3.38, 4.78, 8.38], [1.69, 3.61, 8.39], [1.69, 2.38, 10.1], [0.0, 1.19, 10.08], [0.0, 0.0, 11.77], [1.69, 3.59, 11.77], [1.69, 2.39, 13.46], [0.0, 1.2, 13.46], [0.0, 0.0, 15.15], [1.69, 3.59, 15.15], [1.69, 2.39, 16.84], [0.0, 1.2, 16.84], [0.0, 4.78, 18.53], [1.69, 3.59, 18.53], [1.69, 2.39, 20.22], [0.0, 1.2, 20.22], [0.0, 0.0, 21.91], [1.69, 3.59, 21.91], [1.69, 2.39, 23.6], [0.0, 1.2, 23.6], [3.38, 4.77, 25.29], [1.69, 3.58, 25.28], [1.69, 2.38, 26.94], [0.0, 1.18, 27.0], [0.0, 0.14, 28.79], [1.69, 3.49, 28.69], [0.0, 3.65, 39.55], [1.69, 3.65, 37.42], [0.0, 3.65, 35.11], [1.69, 3.61, 32.92], [0.0, 3.57, 30.72], [1.69, 1.26, 39.55], [0.0, 1.26, 37.42], [1.69, 1.26, 35.11], [0.0, 1.23, 32.82], [1.69, 1.18, 30.51]], "largest_force_eV_per_A": 0.066}, "run_times": ["structure search with the learned potential PET-MAD and D3 (38 atoms): 70 s on 16 vCPUs (AMD EPYC).", "r²SCAN+rVV10 potentials and edges of a bulk crystal in our DFT code (2 atoms): 4 s on 16 vCPUs (AMD EPYC).", "HSE06 band edges of a bulk crystal in our DFT code (2 atoms): 8 s on 16 vCPUs (Intel Xeon).", "r²SCAN+rVV10 relaxation of a slab in our DFT code, 3 runs (10 to 38 atoms): 21 to 94 s each on 16 vCPUs (AMD EPYC).", "r²SCAN+rVV10 single point of a slab in our DFT code, 3 runs (10 to 38 atoms): 10 to 85 s each on 16 vCPUs (AMD EPYC)."]}